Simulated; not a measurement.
{"material": "amorphous Mg₆₄Si₃₆ oxide", "family": "silicate, aluminate and oxynitride glasses", "design": {"Al": 0, "Mg": 64, "Sr": 0, "La": 0, "Y": 0, "Sc": 0, "Ta": 0, "Ti": 0, "nitrogen": 0}, "nominal_atomic_percent": {"Mg": 27.12, "Si": 15.25, "O": 57.63}, "method": "One small cell of this glass, which a learned potential quenched from the melt. r²SCAN in the DFT code relaxed the atoms without spin, in a cell whose volume the potential had set, and HSE06 was run on the result. A gap lies between a cell's highest filled and lowest empty levels at Γ, so tail and defect states count. The formation energy is from the elements' crystals and O₂ and N₂ molecules, with no correction. The quench is many orders of magnitude faster than any real melt's, and the glass has no hydrogen or pores, so a deposited film may be denser or lighter. This composition may crystallise or unmix when it is really melted.", "check_against_measurements": "None of these values has been checked against measurements.", "atoms_in_the_cell": {"Mg": 22, "O": 46, "Si": 12}, "shows_crystalline_order": false, "formation_energy_ev_per_atom": -2.911, "r2scan_gap_ev": 3.697, "hse06_gap_ev": 4.811, "relaxation": {"converged": true, "steps": 9, "energy_change_ev": -0.081, "largest_force_left_ev_per_angstrom": 0.027}, "structure_from_the_learned_potential": {"cubic_cell_side_angstrom": 9.881, "positions_angstrom": {"Mg": [[3.045, 1.731, 7.329], [0.563, 0.6, 2.265], [6.971, 2.447, 6.942], [3.061, 4.057, 2.153], [8.327, 9.83, 8.467], [4.593, 3.147, 5.018], [1.799, 4.38, 9.119], [7.984, 7.434, 6.161], [7.862, 4.404, 9.093], [5.253, 3.867, 0.018], [7.431, 6.277, 1.989], [0.184, 4.662, 2.49], [0.25, 5.281, 6.269], [2.85, 9.613, 3.672], [0.046, 0.11, 5.586], [3.1, 6.033, 4.688], [5.62, 8.049, 4.17], [8.311, 2.292, 4.109], [1.524, 9.228, 8.61], [5.874, 9.099, 0.515], [1.641, 7.023, 1.363], [3.919, 7.033, 8.709]], "O": [[9.443, 6.599, 2.704], [0.36, 5.69, 8.197], [6.999, 2.995, 0.431], [5.602, 5.456, 1.061], [8.255, 5.531, 5.875], [1.145, 6.43, 4.86], [3.725, 5.887, 2.856], [4.244, 9.814, 6.714], [4.557, 2.756, 3.063], [1.545, 5.031, 1.095], [6.14, 4.595, 8.103], [2.632, 7.917, 7.52], [6.311, 8.359, 6.026], [5.758, 7.778, 2.07], [9.163, 8.341, 4.822], [6.645, 3.485, 5.15], [3.55, 7.317, 0.711], [8.675, 1.613, 5.979], [9.218, 1.945, 1.634], [2.94, 0.626, 9.131], [6.666, 0.584, 7.615], [3.747, 7.86, 4.95], [1.391, 2.778, 7.998], [2.824, 2.226, 5.315], [8.656, 7.884, 7.976], [1.264, 8.478, 2.968], [2.417, 0.836, 1.883], [0.493, 3.367, 5.833], [0.534, 1.456, 4.046], [0.624, 7.894, 9.777], [1.684, 3.84, 3.546], [8.381, 6.093, 0.131], [3.65, 5.056, 8.452], [4.709, 2.795, 7.156], [8.425, 4.179, 3.497], [6.652, 6.116, 3.921], [1.948, 9.567, 5.544], [4.866, 0.861, 1.147], [5.441, 8.34, 8.602], [8.614, 3.009, 8.027], [7.579, 0.271, 0.399], [0.19, 0.587, 7.688], [4.277, 4.985, 5.864], [4.834, 0.128, 3.674], [3.496, 2.961, 0.471], [6.915, 1.5, 2.665]], "Si": [[5.709, 9.236, 7.251], [1.448, 2.694, 4.651], [7.425, 4.866, 4.631], [9.843, 2.293, 7.227], [3.117, 8.699, 6.196], [4.696, 4.437, 7.34], [3.318, 1.338, 0.636], [0.296, 7.462, 3.887], [7.708, 1.726, 1.152], [9.444, 6.875, 9.02], [5.257, 1.348, 2.729], [4.637, 6.591, 1.702]]}}, "structure_relaxed_by_dft": {"cubic_cell_side_angstrom": 9.881, "positions_angstrom": {"Mg": [[3.055, 1.669, 7.305], [0.559, 0.529, 2.255], [7.0, 2.48, 6.93], [3.047, 4.053, 2.124], [8.296, 9.797, 8.466], [4.619, 3.139, 4.986], [1.808, 4.355, 9.108], [7.965, 7.403, 6.137], [7.858, 4.399, 9.086], [5.272, 3.855, 0.046], [7.449, 6.297, 1.993], [0.214, 4.701, 2.506], [0.284, 5.286, 6.267], [2.739, 0.207, 3.876], [0.01, 0.084, 5.631], [3.105, 6.022, 4.672], [5.551, 8.11, 4.178], [8.309, 2.285, 4.087], [1.504, 9.204, 8.608], [5.807, 9.091, 0.494], [1.643, 7.035, 1.37], [3.96, 7.006, 8.71]], "O": [[9.493, 6.629, 2.69], [0.378, 5.688, 8.203], [7.016, 2.966, 0.444], [5.606, 5.497, 1.027], [8.288, 5.508, 5.855], [1.162, 6.449, 4.847], [3.724, 5.894, 2.838], [4.225, 9.793, 6.726], [4.579, 2.793, 3.021], [1.546, 5.033, 1.083], [6.134, 4.52, 8.077], [2.634, 7.884, 7.578], [6.336, 8.401, 5.996], [5.741, 7.805, 2.096], [9.155, 8.337, 4.822], [6.664, 3.483, 5.124], [3.563, 7.329, 0.701], [8.686, 1.626, 5.956], [9.201, 1.862, 1.649], [2.906, 0.611, 9.153], [6.659, 0.615, 7.607], [3.776, 7.793, 5.05], [1.43, 2.736, 7.985], [2.853, 2.107, 5.185], [8.653, 7.862, 7.954], [1.275, 8.551, 3.006], [2.39, 0.982, 1.914], [0.542, 3.357, 5.832], [0.598, 1.409, 4.05], [0.589, 7.902, 9.8], [1.707, 3.858, 3.553], [8.388, 6.084, 0.13], [3.658, 5.038, 8.446], [4.671, 2.767, 7.1], [8.464, 4.168, 3.476], [6.683, 6.108, 3.906], [1.917, 9.536, 5.666], [4.84, 0.859, 1.153], [5.469, 8.334, 8.568], [8.649, 3.031, 8.019], [7.532, 0.236, 0.389], [0.15, 0.578, 7.709], [4.246, 4.941, 5.853], [4.774, 0.192, 3.728], [3.494, 2.976, 0.437], [6.895, 1.455, 2.673]], "Si": [[5.715, 9.257, 7.229], [1.453, 2.698, 4.635], [7.459, 4.859, 4.602], [9.86, 2.283, 7.241], [3.109, 8.642, 6.239], [4.675, 4.396, 7.329], [3.299, 1.363, 0.635], [0.318, 7.497, 3.887], [7.689, 1.676, 1.159], [9.444, 6.869, 9.012], [5.236, 1.356, 2.723], [4.642, 6.607, 1.702]]}}, "run_times": ["a learned potential's quench at 7 K/ps in LAMMPS, 4 melts to a run, 4 runs (399 to 401 atoms): 5,017 to 5,104 s each on 4 vCPUs (AMD EPYC).", "a learned potential's quench of 6 small cells in LAMMPS (80 atoms): 193 s on 4 vCPUs (AMD EPYC).", "r²SCAN relaxation, 6 runs (78 to 80 atoms): 12 to 76 s each on 16 vCPUs (AMD EPYC, Intel Xeon).", "r²SCAN single point, 6 runs (78 to 80 atoms): 5 to 23 s each on 16 vCPUs (AMD EPYC, Intel Xeon).", "HSE06 single point, 6 runs (78 to 80 atoms): 12 to 49 s each on 16 vCPUs (AMD EPYC, Intel Xeon)."]}